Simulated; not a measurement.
{"series": "Local modes of O_P–H_i(+2) across hosts", "what_changes": "the host", "about": "These values are gathered from the members' own records, and the series may have further members that aren't given here. A pair of members is compared in the methods that have both. The methods disagree on it if two put it in opposite orders, each by more than any stated margin, and it's otherwise too close to tell if one is within that margin. Signs are counted likewise. A percentage is null where the mean size is within the margin. Agreement between methods doesn't show that they're right.", "quantities": [{"quantity": "the harmonic wavenumber of the highest local vibrational mode of the defect's light atoms and their neighbours, in cm⁻¹", "methods_and_checks": ["Plane-wave PAW DFT in VASP, by finite displacements, in cells of 64 to 224 sites. Each method relaxes the defect itself, on one fixed lattice. A mode counts as local only outside the host's phonon bands, so a defect with none may still vibrate faster than one whose mode lies in a gap between them. Another method's value is for the mode that is highest in r²SCAN, though it may not be that method's own highest. It's r²SCAN's value times their ratio, which may be from a smaller cell or fewer k-points. A small v is a vacancy. For modes of H, r²SCAN passed a check against 43 measured lines, mostly stretches, in Si, Ge, III–V and II–VI compounds and oxides. Taking the anharmonic fundamental where one is given, it was 3.3% off on average and 12% at worst, and its changes between defects in one host were 15% off, with the right sign in all 61 that were over 3%. Ten of those stretches have only a harmonic value, which was 5% too high on average. With the same anharmonic shifts, HSE06 was about 4% off (mostly too high), PBEsol 6% (mostly too low) and RPBE 3%."], "members": [{"member": "zinc-blende GaP", "note": "In r²SCAN it lies 800% above the host's phonon bands. The light atom with the largest share is H (94%), which is nearest to O at 0.97 Å.", "r²SCAN": 3579.0, "HSE06": 3656.0, "PBEsol": 3405.0, "RPBE": 3481.0}, {"member": "zinc-blende InP", "note": "In r²SCAN it lies 959% above the host's phonon bands. The light atom with the largest share is H (94%), which is nearest to O at 0.97 Å. Its form may be metastable in r²SCAN.", "r²SCAN": 3615.0, "HSE06": 3696.0, "PBEsol": 3466.0}], "agreement": {"margin": 10.0, "all methods": {"on_each_member's_sign": {"agree": 2, "disagree": 0}, "on_each_pair's_order": {"agree": 1, "disagree": 0}}, "HSE06 against r²SCAN": {"on_each_member's_sign": {"agree": 2, "disagree": 0}, "on_each_pair's_order": {"agree": 1, "disagree": 0}, "mean_difference": 79.0, "mean_absolute_difference_as_percent_of_the_mean_size": 2.2, "mean_absolute_difference_in_changes_between_members_as_percent_of_their_mean_size": 11.1}, "PBEsol against r²SCAN": {"on_each_member's_sign": {"agree": 2, "disagree": 0}, "on_each_pair's_order": {"agree": 1, "disagree": 0}, "mean_difference": -162.0, "mean_absolute_difference_as_percent_of_the_mean_size": 4.5, "mean_absolute_difference_in_changes_between_members_as_percent_of_their_mean_size": 69.4}}}]}